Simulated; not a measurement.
{"reaction": "MoOF4 + Si(OH)2(OSiH3)2 → MoO(OSi(OH)(OSiH3)2)F3 + HF", "site": "Si(OH)2(OSiH3)2 stands for a geminal silanol. The surface is silica.", "what": "Exchange. It breaks Mo–F and H–O, and makes Mo–O and H–F.", "about": "In area-selective deposition, unwanted growth often starts at a few sites or flaws of the surface that should stay bare. This is one first reaction at such a site, of a precursor, a fragment of one, an inhibitor, a co-reactant or a by-product. The second reactant is a small molecule that stands for one site of a surface, and its other groups only cap the bonds that would go on into the solid. It's free in the gas, so it lacks the solid's stiffness, crowding and neighbouring sites, and a cap that bends round and binds can set a value or a trend. Each molecule is taken as a monomer, though some dimerise, as many of Al's do. The entropies and rates are those of two free molecules, so they don't give a chance of sticking to a surface. The reaction was listed by rule, so the same pair may react faster in another way, and its molecules may never have been made. A complex may be held by a cap, and needn't be the lowest. Formulas show which atoms were joined at the start, and no multiple bonds.", "method": {"program": "PySCF 2.15.1, in Gaussian basis sets with density fitting. Elements beyond Kr have scalar-relativistic core potentials, and lighter ones no relativity.", "search": "The learned potential OrbMol-v2 searched each molecule's shapes, conformers and spins. It sought the path from random guesses with the bonds half made, and by drawing the free molecules together, and followed each saddle down on both sides. Isomers of one complex are taken to interconvert freely.", "structures": "The lowest few forms of each molecule and the lowest path's saddles were relaxed in ωB97X-D3(BJ), in def2-TZVP with def2-SVP on C and H. So were that path's intermediates, and the reactants' complex and the deepest one where the potential binds them by over 34 kJ/mol, in one whole spin. That functional also gave the harmonic vibrations (by finite differences), the dipoles, the Mayer bond orders and the Hirshfeld charges, whose free atoms are spherical, spin-restricted Hartree–Fock ones. A structure that is marked as repeated is ωB97X-V's instead, as are its vibrations.", "energies": "Single points on those structures in def2-TZVPD, with no counterpoise correction. ωB97M-V is the main method, and each molecule has the spin that is lowest in it. Open shells are unrestricted, and so is a singlet saddle, pair's complex or molecule with a partly filled d shell, where ωB97X-D3(BJ) finds that lower. Those states were tested for stability only in that functional, from which the others start. The d⁰ molecules of Cr, Ru and Os were tested too, unless a doubt says otherwise, but are taken as open shells only where all four functionals prefer that by 8 kJ/mol or more, since exact exchange favours it. Other singlet molecules are restricted and untested. r²SCAN has no exact exchange, and usually puts barriers too low. Spin–orbit coupling is left out, but for the levels of free O, OH and halogen atoms, which are from separate first-order PBE0 runs in our DFT code.", "thermal_terms": "Ideal gases at 1 bar, of rigid rotors with unscaled harmonic vibrations, each in one conformer. The entropy of modes under about 100 cm⁻¹ is damped by Grimme's formula. All the methods share these terms.", "rates": "Transition-state theory from the free reactants over each saddle, with Eckart's tunnelling. That is in series with their meeting, as hard spheres 5 Å across, and with the products' parting, by detailed balance with such a meeting (or for a single product, with its falling apart at kT/h). They're forward rates, in the limit of high pressure, with any complex in a steady state. An error of 10 kJ/mol changes one eightfold at 300 °C. The shared entropies' error can be tenfold too, and isn't in the spread."}, "known_errors": ["Against measurements on small molecules, ωB97M-V missed three of our five marks. Its reaction enthalpies are off by 7 kJ/mol on average (8%) in 27 cases with no transition metal, which passed, and by 20 (24%) in 14 with one, which missed. Its 16 rates of abstraction are off threefold on average, which passed. Its 12 other rates are off twentyfold, and their changes between like cases by 106%, which missed. The worst are its only two of transition metals: Ti(NMe2)4 with NH3 is ten million times too slow, for no known reason, and Fe(CO)4 with H2, which changes spin, 20,000 times too fast. Its 20 activation energies are off by 7 kJ/mol (42%), which missed. In that order CCSD(T), which lacks that Ti case, is off by 6%, 16%, elevenfold, eightfold and 21%. Four more cases have no calculated rate. Nearly all the rates are of silanes and germanes, and none is of Mo, W, Ru, Rh or Ir, nor of an exchange between centres, a silylation, an addition to an oxo or a transfer of O.", "In 47 random cases with a rate, most of them small, a separate search from other random starts gave one over ten times higher in 1 (2%), by 300,000 times, and over ten times lower in 2.", "DFT refines only the potential's lowest saddle for a stage, unless that fails. ", "No site's model was checked against a measurement on a surface. So a small difference between two sites may be chance."], "molecules": {"MoOF4": {"spin": "singlet", "reacting_bonds": ["Mo–F 1.84 Å, order 0.90"], "charges_e": ["Mo +1.13"], "dipole_D": 0.24, "symmetry_number": 4}, "Si(OH)2(OSiH3)2": {"spin": "singlet", "reacting_bonds": ["H–O 0.96 Å, order 0.93"], "dipole_D": 1.16, "symmetry_number": 1}, "MoO(OSi(OH)(OSiH3)2)F3": {"spin": "singlet", "reacting_bonds": ["Mo–O 1.87 Å, order 0.96"], "charges_e": ["Mo +1.05"], "dipole_D": 3.17, "symmetry_number": 1}, "HF": {"spin": "singlet", "reacting_bonds": ["H–F 0.93 Å, order 0.97"], "dipole_D": 1.9, "symmetry_number": 1}}, "reaction_enthalpy_at_298_K_kJ_mol": {"ωB97M-V": -11.1, "PW6B95-D3(BJ)": -18.4, "PBE0-D3(BJ)": -11.2, "r²SCAN-D4": -5.5, "range": "12.9 kJ/mol, 112% of their mean size", "signs": "agree"}, "of_which_zero_point_kJ_mol": -3.5, "reaction_entropy_at_298_K_J_mol_K": -50.2, "ωB97M-V_reaction_free_energy_at_1_bar_kJ_mol": {"100 °C": 7.9, "200 °C": 13.2, "300 °C": 18.5, "400 °C": 23.7}, "paths": [{"whole_spin": "singlet", "tries": 224, "path": "The lowest found. A lower one may exist.", "stages": [{"repeated": "So it was repeated in ωB97X-V, which gave any structure and vibrations here. ", "saddle_between": "the reactants' complex and the products' complex, by descents on the potential, whose saddle is like this one", "imaginary_mode_cm-1": "719i", "enthalpy_over_the_free_reactants_at_298_K_kJ_mol": {"ωB97M-V": 5.6, "PW6B95-D3(BJ)": 5.6, "PBE0-D3(BJ)": 3.8, "r²SCAN-D4": -1.1, "range": "6.7 kJ/mol, of values near zero", "signs": "too near zero to tell"}, "of_which_zero_point_kJ_mol": -5.2, "entropy_at_298_K_J_mol_K": -187.0, "parting": ["Mo–F 2.17 Å, order 0.45", "H–O 1.17 Å, order 0.48"], "forming": ["Mo–O 2.04 Å, order 0.64", "H–F 1.20 Å, order 0.43"], "charge_on_the_first_reactants_atoms_e": -0.04, "structure_Å": "Mo 0.00 0.00 0.00; F 0.60 0.43 1.67; F -0.28 -0.01 -1.84; F 1.29 1.67 -0.53; F -1.49 1.03 0.20; O -0.48 -1.54 0.30; O 1.93 -0.47 -0.49; H 1.98 0.69 -0.62; Si 2.57 -1.56 -1.58; O 2.33 -1.00 -3.08; H 1.44 -0.75 -3.33; O 4.15 -1.66 -1.31; Si 5.63 -1.24 -1.92; H 5.67 0.22 -2.17; H 6.64 -1.60 -0.89; H 5.89 -1.98 -3.17; O 1.82 -2.95 -1.30; Si 1.63 -4.26 -0.31; H 2.69 -5.25 -0.60; H 0.30 -4.85 -0.60; H 1.71 -3.83 1.11"}], "lowest_complexes_found": [{"what": "the reactants' complex", "enthalpy_over_the_free_reactants_at_298_K_kJ_mol": {"ωB97M-V": -76.0, "PW6B95-D3(BJ)": -74.8, "PBE0-D3(BJ)": -68.9, "r²SCAN-D4": -73.2, "range": "7.1 kJ/mol, 10% of their mean size", "signs": "agree"}, "entropy_at_298_K_J_mol_K": -182.4, "parting": ["Mo–F 1.84 Å, order 0.92", "H–O 0.96 Å, order 0.91"], "forming": ["Mo–O 2.36 Å, order 0.25", "H–F 2.71 Å, order 0.00"], "charge_on_the_first_reactants_atoms_e": -0.09}]}], "rates": {"°C": [100, 200, 300, 400], "log10_rate_constant_cm3_per_molecule_and_s": {"ωB97M-V": [-17.0, -16.8, -16.6, -16.5], "PW6B95-D3(BJ)": [-17.0, -16.8, -16.6, -16.5], "PBE0-D3(BJ)": [-16.7, -16.6, -16.5, -16.4], "r²SCAN-D4": [-16.2, -16.1, -16.1, -16.1], "range": [0.8, 0.7, 0.5, 0.4]}, "ωB97M-V_log10_chance_per_collision": [-7.3, -7.2, -7.1, -7.0], "ωB97M-V_limited_at_300_°C_by": "a saddle", "ωB97M-V_tunnelling_factor_at_the_highest_saddle": [1.4, 1.3, 1.2, 1.1]}, "doubts": ["Some of these results are doubtful; see the notes after them."], "notes_on_the_results": {"doubts": ["In the product the new group has bent back and binds the metal again (Mo–O 2.52 Å, order 0.21), which lowers its enthalpy and entropy. A surface may not allow that, unless it's by a neighbouring group of the site itself."]}, "run_times": ["search over shapes, conformers and spins, with the learned potential OrbMol-v2, 4 runs (2 to 19 atoms): 12 to 82 s each on 4 vCPUs (AMD EPYC, Intel Xeon).", "ωB97X-D3(BJ) relaxations and vibrations, and single points in four functionals, in PySCF, 2 runs (6 to 15 atoms): 175 to 1,181 s each on 8 vCPUs (AMD EPYC).", "ωB97X-D3(BJ) relaxations and vibrations, and single points in four functionals, in PySCF (19 atoms): 2,883 s on 32 vCPUs (Intel Xeon).", "ωB97X-D3(BJ) relaxations and vibrations, and single points in four functionals, in PySCF (2 atoms): 10 s on 4 vCPUs (AMD EPYC).", "search for a reaction's path, with the learned potential OrbMol-v2, 2 runs (21 atoms): 689 to 782 s each on 16 vCPUs (AMD EPYC).", "ωB97X-D3(BJ) saddle search and vibrations, and single points in four functionals, in PySCF (21 atoms): 2,104 s on 32 vCPUs (Intel Xeon).", "ωB97X-V saddle search and vibrations, and single points in four functionals, in PySCF (21 atoms): 5,221 s on 32 vCPUs (AMD EPYC).", "ωB97X-D3(BJ) relaxation of a complex, its vibrations, and single points in four functionals, in PySCF (21 atoms): 2,245 s on 32 vCPUs (AMD EPYC)."]}